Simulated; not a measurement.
{"property": "nucleation of a metal on a surface: a small cluster, flat against heaped", "metal": "Nb", "atoms": 4, "substrate": "monolayer h-BN", "series": ["Nb clusters on monolayer h-BN, by the number of atoms", "Clusters of 4 atoms on monolayer h-BN, by the metal", "Clusters of 4 Nb atoms, by the substrate"], "slab": "It's one free-standing layer. Its cell has 50 atoms.", "method": "Plane-wave PAW DFT, with a dipole correction, a 2×2 k-mesh and 0.03 eV of Gaussian smearing, from which the energies are extrapolated to none. r²SCAN+rVV10 (cutoff 510 eV) chose the structures. PBEsol (510 eV) and rev-vdW-DF2 (510 eV) relaxed those again wherever they give a value, with no wider search. Each of these has its own lattice constant. HSE06+D3(BJ) (510 eV) gives single points on r²SCAN+rVV10's structures. In the DFT code each final energy had a search for lower electronic states with collinear spins, which doesn't try every magnetic order. There is no spin–orbit, zero-point or thermal term, and no vibrations were calculated. The free atom is in each method's lowest state, which needn't be the real atom's.", "search": "The learned potentials PET-MAD-S v1.6.0 and PET-OMat-S v1.0.0 (with D3) and a third one relaxed 450 random, grown and altered starts, and any that split or came within 4.3 Å of its periodic image was dropped. r²SCAN+rVV10 at 450 eV on a 1×1 k-mesh shifted off Γ began to relax 16 of their low structures, and went on with 5, of which 3 had the full settings. A potential also chose some of the relaxations' steps, but every structure here ends on DFT's own forces (at most 0.06 eV/Å, or 0.08 in the other relaxed methods).", "definitions": "A cluster is heaped if an atom sits on top of others, or stands over 1.2 Å above one and clearly further from the slab, so an upright one counts. Any other is called flat, and can be tilted, puckered or even three-dimensional. Either may be a saddle. One under which a bond of the slab has parted counts apart, as reacted. Reactions, alloying and defects weren't searched for. But for their difference, the energies are of the lower of flat and heaped, and a positive binding is a gain.", "known_errors": "This method missed our own marks against measurements. In r²SCAN+rVV10, dimers' binding on metals had a median error of 47% (0.09 eV; always guessing the measured median gives 34%), too strong in 6 of 14, with the right sign in 10 of 11 changes over 0.1 eV. Lone atoms' binding, nearly all on metals, had a median error of 26% (0.53 eV; always guessing the measured median gives 15%), too strong in 21 of 26, with the right sign in 48 of 62 changes over 0.1 eV. Whether the flat cluster of six is the lower gave the observed wetting in 50 of 59 pairs, and wrongly said 'wets' in 9 and 'does not wet' in 0, while guessing that metals alone are wetted gets 50. No nitride, silica or passivated face was among these. A search of twice the effort from another seed, on 25 random pairs of this sort, ended over 0.1 eV lower for 8 of 129 structures and as much higher for 1 (by at most 1.2 eV, or 11% of that one's binding against free atoms). It found 6 forms that the first hadn't, and missed 3. With a denser mesh (and a metal one layer thicker) or a wider sheet, the binding per atom of 12 clusters of four against free atoms moved by at most 0.09 eV (2%). Heaped less flat moved by at most 0.11 eV (10% of its mean size), but for one case whose new search missed the lowest heap, by 2.0 eV.", "doubts": ["Some of these results are doubtful; see the notes after them."], "energies_eV": {"heaped less flat, for the whole cluster (positive if flat is lower)": {"r²SCAN+rVV10": 0.42, "PBEsol": 0.44, "rev-vdW-DF2": 0.32, "HSE06+D3(BJ)": 0.49}, "binding per atom, against lone adatoms": {"r²SCAN+rVV10": 2.65, "PBEsol": 3.47, "rev-vdW-DF2": 3.23, "HSE06+D3(BJ)": 2.6}, "binding of the last atom, against a lone adatom": {"r²SCAN+rVV10": 3.03, "PBEsol": 3.72, "rev-vdW-DF2": 3.44}, "energy per atom over the bulk metal": {"r²SCAN+rVV10": 3.18, "PBEsol": 3.12, "rev-vdW-DF2": 3.06}, "binding per atom, against free atoms": {"r²SCAN+rVV10": 3.58, "PBEsol": 4.58, "rev-vdW-DF2": 4.29, "HSE06+D3(BJ)": 3.51}, "binding against two clusters, of 2 and 2 atoms": {"r²SCAN+rVV10": 4.41, "PBEsol": 4.79, "rev-vdW-DF2": 4.25, "HSE06+D3(BJ)": 4.29}}, "agreement_on_the_sign": {"heaped less flat, for the whole cluster (positive if flat is lower)": "all 4 methods agree", "binding per atom, against lone adatoms": "all 4 methods agree"}, "structures_in_r²SCAN+rVV10": {"surface_cell_ang": [[12.5, 0.0], [6.25, 10.82]], "flat": {"shape": "planar", "raised_atoms": 0, "distances_between_neighbours_ang": [2.4, 2.41, 2.46, 2.46, 2.75], "each_atom's_nearest_in_the_slab_ang": ["N 2.26, B 2.57, B 2.57", "N 2.26, B 2.53, B 2.55", "N 2.32, B 2.47", "N 2.26, B 2.53, B 2.55"], "heights_over_the_clean_slab's_highest_atom_but_H_ang": [2.56, 2.52, 2.66, 2.52], "largest_move_of_a_slab_atom_but_H_ang": 0.54, "bader_charge_e": 1.1, "atoms'_Hirshfeld_moments_muB": [0.4, 0.3, 0.9, 0.3], "moment_of_the_cell_muB": 2.0, "highest_filled_and_lowest_empty_level_on_the_mesh_from_the_vacuum_eV": [-3.64, -2.96], "binding_within_the_cluster_lifted_off_and_frozen_eV": 11.41, "binding_of_that_frozen_cluster_to_the_slab_eV": 2.91, "distance_to_its_periodic_image_ang": 9.2, "atoms_from_its_middle_ang": ["Nb 1.72 -0.99 0.00", "Nb -0.68 -1.20 -0.05", "Nb -1.75 1.01 0.10", "Nb 0.70 1.18 -0.05"], "nearest_slab_atoms_ang": ["N -0.67 -1.10 -2.30", "N 0.62 1.13 -2.30", "N 1.88 -1.09 -2.26", "N -1.93 1.12 -2.22", "B -0.65 0.38 -2.03", "B 1.89 0.39 -2.16", "B 0.61 -1.83 -2.16", "B -1.91 -1.80 -2.52", "B 0.60 2.56 -2.52", "B 3.12 -1.80 -2.48", "B -1.91 2.56 -2.47", "B -3.17 0.37 -2.47"]}, "heaped": {"shape": "three-dimensional", "raised_atoms": 1, "distances_between_neighbours_ang": [2.33, 2.44, 2.53, 2.53, 2.72, 2.73], "each_atom's_nearest_in_the_slab_ang": ["N 2.34, B 2.64, B 2.65", "N 2.34, B 2.64, B 2.64", "N 2.33, B 2.58, B 2.58", "B 4.23"], "heights_over_the_clean_slab's_highest_atom_but_H_ang": [2.5, 2.5, 2.42, 4.38], "largest_move_of_a_slab_atom_but_H_ang": 0.35, "bader_charge_e": 0.97, "atoms'_Hirshfeld_moments_muB": [-0.3, -0.3, 0.5, 0.1], "moment_of_the_cell_muB": 0.0, "highest_filled_and_lowest_empty_level_on_the_mesh_from_the_vacuum_eV": [-3.69, -2.71], "binding_within_the_cluster_lifted_off_and_frozen_eV": 11.75, "binding_of_that_frozen_cluster_to_the_slab_eV": 2.15, "distance_to_its_periodic_image_ang": 9.8, "atoms_from_its_middle_ang": ["Nb -1.22 -0.90 -0.45", "Nb 1.22 -0.90 -0.45", "Nb 0.00 1.53 -0.53", "Nb 0.00 0.27 1.43"], "nearest_slab_atoms_ang": ["N 0.00 1.35 -2.86", "N 1.27 -0.83 -2.79", "N -1.27 -0.83 -2.79", "B 1.26 0.63 -2.60", "B -1.27 0.63 -2.60", "B 0.00 -1.56 -2.70", "B 0.00 2.79 -2.95", "B 2.51 -1.55 -2.93", "B -2.52 -1.55 -2.93", "N 1.25 3.51 -2.95", "N -1.26 3.51 -2.95"]}}, "states_in_HSE06+D3(BJ)": {"flat": {"moment_of_the_cell_muB": 2.0, "highest_filled_and_lowest_empty_level_on_the_mesh_from_the_vacuum_eV": [-3.62, -2.68]}, "heaped": {"moment_of_the_cell_muB": 0.0, "highest_filled_and_lowest_empty_level_on_the_mesh_from_the_vacuum_eV": [-3.91, -2.45]}, "clean slab": {"band_edges_from_the_vacuum_on_a_3x3_mesh_through_Gamma_eV": [-6.57, -0.9]}, "D3's_part_of_heaped_less_flat_which_can_jump_with_coordination_eV": 0.17}, "lone_adatom": {"binding_against_the_free_atom_eV": {"r²SCAN+rVV10": 0.93, "PBEsol": 1.12, "rev-vdW-DF2": 1.05, "HSE06+D3(BJ)": 0.91}, "in_r²SCAN+rVV10": {"each_atom's_nearest_in_the_slab_ang": ["N 2.34"], "heights_over_the_clean_slab's_highest_atom_but_H_ang": [2.44], "largest_move_of_a_slab_atom_but_H_ang": 0.1, "bader_charge_e": 0.21, "atoms'_Hirshfeld_moments_muB": [4.3], "moment_of_the_cell_muB": 5.0, "highest_filled_and_lowest_empty_level_on_the_mesh_from_the_vacuum_eV": [-3.52, -2.15]}}, "free_atom's_unpaired_electrons": {"r²SCAN+rVV10": 5.0, "PBEsol": 5.0, "rev-vdW-DF2": 5.0, "HSE06+D3(BJ)": 5.0}, "bulk_metal_cohesive_energy_eV": {"r²SCAN+rVV10": 6.76, "PBEsol": 7.7, "rev-vdW-DF2": 7.34}, "clean_slab_in_r²SCAN+rVV10": {"band_edges_from_the_vacuum_on_a_3x3_mesh_through_Gamma_eV": [-6.04, -0.84]}, "other_runs": "Those of the lone adatom, the clean slab and the other references are in this pair's record of two atoms, and each smaller cluster's in its own.", "notes_on_the_results": {"doubts": ["The program questioned the state or energy of the free atom in PBEsol (fractionally_occupied_shell) and the free atom in rev-vdW-DF2 (fractionally_occupied_shell)."]}, "run_times": ["relaxations with a learned potential, and not DFT, 5 runs (54 atoms): 1 to 18 s each on one shared H100.", "search for a cluster's structures on the learned potential PET-MAD-S v1.6.0 (54 atoms): 194 s on 8 vCPUs (Intel Xeon).", "search for a cluster's structures on the learned potential PET-OMat-S v1.0.0 (54 atoms): 259 s on 8 vCPUs (AMD EPYC).", "r²SCAN+rVV10 points of a first look at a cluster, in the DFT code, 10 runs (54 atoms): 106 to 1,037 s each on 8 vCPUs (AMD EPYC, AMD EPYC 9755, Intel Xeon).", "r²SCAN+rVV10 points of a first look at a cluster (first steps chosen on PET-OMat-S v1.0.0, corrected to them), in the DFT code, 4 runs (54 atoms): 98 to 380 s each on 8 vCPUs (AMD EPYC, AMD EPYC 9755, Intel Xeon).", "r²SCAN+rVV10 points of a first look at a cluster (first steps chosen on PET-MAD-S v1.6.0, corrected to them), in the DFT code, 2 runs (54 atoms): 135 to 818 s each on 8 vCPUs (AMD EPYC 9755, Intel Xeon).", "r²SCAN+rVV10 points that relax a cluster (first steps chosen on PET-OMat-S v1.0.0, corrected to them), in the DFT code, 2 runs (54 atoms): 139 to 217 s each on 8 vCPUs (AMD EPYC, Intel Xeon).", "r²SCAN+rVV10 points that relax a cluster (first steps chosen on PET-MAD-S v1.6.0, corrected to them), in the DFT code (54 atoms): 147 s on 8 vCPUs (Intel Xeon).", "r²SCAN+rVV10 points that relax a cluster, in the DFT code, 2 runs (54 atoms): 145 to 199 s each on 8 vCPUs (Intel Xeon).", "r²SCAN+rVV10 points that relax a cluster, with the search for lower states (first steps chosen on PET-OMat-S v1.0.0, corrected to them), in the DFT code (54 atoms): 252 s on 16 vCPUs (AMD EPYC).", "r²SCAN+rVV10 points that relax a cluster, with the search for lower states (first steps chosen on PET-MAD-S v1.6.0, corrected to them), in the DFT code (54 atoms): 238 s on 16 vCPUs (AMD EPYC).", "r²SCAN+rVV10 points that relax a cluster, with the search for lower states, in the DFT code (54 atoms): 312 s on 16 vCPUs (AMD EPYC).", "PBEsol points that relax a cluster, with the search for lower states (first steps chosen on PET-OMat-S v1.0.0, corrected to them), in the DFT code (54 atoms): 213 s on 16 vCPUs (AMD EPYC).", "rev-vdW-DF2 points that relax a cluster, with the search for lower states (first steps chosen on PET-OMat-S v1.0.0, corrected to them), in the DFT code (54 atoms): 251 s on 16 vCPUs (AMD EPYC).", "HSE06+D3(BJ) single point of a cluster on its slab, with the search for lower states, in the DFT code, 2 runs (54 atoms): 749 to 834 s each on 32 vCPUs (AMD EPYC, Intel Xeon).", "r²SCAN+rVV10 single points of a cluster lifted off its slab, with the search for lower states, in the DFT code, 2 runs (4 atoms): 62 to 95 s each on 8 vCPUs (AMD EPYC).", "PBEsol points that relax a cluster, with the search for lower states, in the DFT code (54 atoms): 641 s on 16 vCPUs (Intel Xeon).", "rev-vdW-DF2 points that relax a cluster, with the search for lower states, in the DFT code (54 atoms): 224 s on 16 vCPUs (AMD EPYC)."]}